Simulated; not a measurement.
{"formula": "La3AgIn3Ge2", "space_group": "P-62m", "property": "plasma frequency and Fermi velocity", "method": {"name": "r²SCAN", "program": "The DFT code and BoltzTraP2 26.3.1", "known_error": "In our tests on 28 metals, its plasma frequencies missed the measured ones by 13% in the median and were mostly too high, most of all in the magnets Fe and FeSn, at 1.7 and 2.6 times the measured."}, "notes": ["BoltzTraP2 interpolated the bands from 209 irreducible k-points. The sums over the Fermi surface are at 300 K, without spin–orbit coupling. The plasma frequency is Drude's, unscreened. All electrons are taken to have one mean free path λ, which isn't calculated. Correlations that make electrons heavier are left out."], "values": {"plasma_frequency_eV": 2.56, "rms_fermi_velocity_1e5_m_per_s": 3.35, "resistivity_times_mean_free_path_1e-16_ohm_m2": 27.6, "lowest_plasma_frequency_eV": 2.38, "highest_plasma_frequency_eV": 2.65, "resistivity_times_mean_free_path_along_best_axis_1e-16_ohm_m2": 26.3, "resistivity_times_mean_free_path_along_worst_axis_1e-16_ohm_m2": 30.8}, "structure": {"cell": {"a": 7.656, "c": 4.542}, "sites": [["La", "3f", 0.4117, 0, 0], ["Ag", "1a", 0, 0, 0], ["In", "3g", 0.7576, 0, 0.5], ["Ge", "2d", "1/3", "2/3", 0.5]], "relaxed_in": "r²SCAN", "starting_structure": "a guess, made by putting other elements into a known structure and scaling its cell"}, "ground_state": {"method": "r²SCAN", "program": "dft", "energy_above_hull_meV_per_atom": 14, "magnetic_order": "none"}, "notes_on_the_results": {"notes": ["The plasma frequency is 2.65 eV in the ab plane and 2.38 along c, with a root mean square of 2.56. On their own k-mesh, these sums have 0.57 states per eV and atom at the Fermi level.", "The resistivity times λ is 26.3 × 10⁻¹⁶ Ω m² in the ab plane and 30.8 along c, with a harmonic mean of 27.6."]}, "run_times": {"this_property": ["r²SCAN single point with band energies (9 atoms, 225 k-points, bands at 42 k-points): 24 s on 4 vCPUs (AMD EPYC).", "r²SCAN single point with band energies, 4 runs (9 atoms, 225 k-points): from 12 s (bands at 96 k-points) to 31 s (bands at 320 k-points) on 16 vCPUs (AMD EPYC), summing to 84 s.", "BoltzTraP2, band interpolation and Boltzmann transport, 3 runs (9 atoms, 5 bands): from 4 s (42 irreducible k-points) to 4 s (209 irreducible k-points) on 4 vCPUs (AMD EPYC), summing to 12 s.", "Together these used 25 vCPU-minutes."]}}